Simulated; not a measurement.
{"formula": "BaV2P2", "space_group": "I4/mmm", "property": "altermagnetism and spin splitting", "method": {"name": "r²SCAN", "program": "dft", "known_error": "Its classing of a given order agreed with a second analysis for all 137 antiferromagnets in our tests, so it is as sure as the calculated order and structure."}, "notes": ["In the calculated order, spins are opposed in half of the V–V pairs at 2.72 Å and in all at 3.85 Å. The real crystal's pattern can be another."], "caution": "The crystal's structure or ground state is in some doubt; see the notes after the results.", "structure": {"cell": {"a": 3.85, "c": 13.638}, "sites": [["Ba", "2a", 0, 0, 0], ["V", "4d", 0, 0.5, 0.25], ["P", "4e", 0, 0, 0.3558]], "relaxed_in": "r²SCAN", "starting_structure": "a guess, made by putting other elements into another crystal's structure, and relaxing or resizing it with learned potentials"}, "values": {"is_altermagnet": false, "largest_spin_moment_within_a_sphere_μB": 0.96}, "ground_state": {"method": "r²SCAN", "program": "dft", "energy_above_hull_meV_per_atom": 25, "magnetic_order": "antiferromagnetic"}, "notes_on_the_results": {"notes": ["It isn't an altermagnet, since a translation takes one spin's atoms to the other's, which makes the two spins' bands the same at every k-point. None of the orders that were searched is one.", "The remaining notes are on the crystal's structure and ground state.", "Only some starts reach its moments, and DFT often gives such a metal moments that the real one lacks, so this one's may not be real.", "In its magnetic order, a distortion strains the crystal by up to 0.3%, which is averaged out in the structure that is given."]}}